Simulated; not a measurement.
{"formula": "CaY2Sn2", "space_group": "P4/mbm", "property": "plasma frequency and Fermi velocity", "method": {"name": "r²SCAN", "program": "The DFT code and BoltzTraP2 26.3.1", "known_error": "In our tests on 28 metals, its plasma frequencies missed the measured ones by 13% in the median and were mostly too high, most of all in the magnets Fe and FeSn, at 1.7 and 2.6 times the measured."}, "notes": ["BoltzTraP2 interpolated the bands from 90 irreducible k-points. The sums over the Fermi surface are at 300 K, without spin–orbit coupling. The plasma frequency is Drude's, unscreened. All electrons are taken to have one mean free path λ, which isn't calculated. Correlations that make electrons heavier are left out."], "values": {"plasma_frequency_eV": 1.99, "rms_fermi_velocity_1e5_m_per_s": 3.36, "resistivity_times_mean_free_path_1e-16_ohm_m2": 43.2, "lowest_plasma_frequency_eV": 1.94, "highest_plasma_frequency_eV": 2.09, "resistivity_times_mean_free_path_along_best_axis_1e-16_ohm_m2": 38.4, "resistivity_times_mean_free_path_along_worst_axis_1e-16_ohm_m2": 46.2}, "structure": {"cell": {"a": 8.029, "c": 4.497}, "sites": [["Y", "4g", 0.1747, 0.6747, 0], ["Ca", "2b", 0, 0, 0.5], ["Sn", "4h", 0.3738, 0.8738, 0.5]], "relaxed_in": "r²SCAN", "starting_structure": "a guess, made by putting other elements into a structure that a learned potential had relaxed, and scaling its cell"}, "ground_state": {"method": "r²SCAN", "program": "dft", "energy_above_hull_meV_per_atom": 87, "magnetic_order": "none"}, "notes_on_the_results": {"notes": ["The plasma frequency is 1.94 eV in the ab plane and 2.09 along c, with a root mean square of 1.99. On their own k-mesh, these sums have 0.39 states per eV and atom at the Fermi level.", "The resistivity times λ is 46.2 × 10⁻¹⁶ Ω m² in the ab plane and 38.4 along c, with a harmonic mean of 43.2."]}, "run_times": {"this_property": ["r²SCAN single point with band energies (10 atoms, 160 k-points, bands at 40 k-points): 21 s on 4 vCPUs (AMD EPYC).", "r²SCAN single point with band energies, 2 runs (10 atoms, 160 k-points): 14 s (bands at 90 k-points) and 19 s (bands at 320 k-points) on 16 vCPUs (AMD EPYC).", "BoltzTraP2, band interpolation and Boltzmann transport, 2 runs (10 atoms, 5 bands): 3 s (40 irreducible k-points) and 3 s (90 irreducible k-points) on 4 vCPUs (AMD EPYC).", "Together these used 11 vCPU-minutes."]}}